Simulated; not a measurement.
{"reaction": "Sc(N(CH3)2)3 + H → Sc(CH3NCH2)(N(CH3)2)2 + H2", "what": "Abstraction in the gas: H takes H from C.", "about": "One reaction of two uncharged molecules in the gas. The first is a precursor for atomic layer or chemical vapour deposition, a fragment of one or the product of its earlier exchanges, and the other a co-reactant, etchant, by-product or radical that it may meet. Such reactions run where doses overlap, and are only analogues of those on a surface. The reaction was listed by rule, so the same pair may react faster in another way, and its molecules may never have been made. Each is taken as a monomer, though some, such as BH3 and many of Al's, dimerise. Formulas show which atoms are joined, and no multiple bonds.", "method": {"program": "PySCF 2.15.1, in Gaussian basis sets with density fitting. Elements beyond Kr have scalar-relativistic core potentials, and lighter ones no relativity.", "search": "The learned potential OrbMol-v2 searched each molecule's shapes, conformers and spins. It sought the path from random guesses with the bonds half made, and by drawing the free molecules together, and followed each saddle down on both sides. Isomers of one complex are taken to interconvert freely.", "structures": "The lowest few forms of each molecule and the lowest path's saddles were relaxed in ωB97X-D3(BJ), in def2-TZVP with def2-SVP on C and H. So were that path's intermediates, and the reactants' complex and the deepest one where the potential binds them by over 34 kJ/mol, in one whole spin. That functional also gave the harmonic vibrations (by finite differences), the dipoles, the Mayer bond orders and the Hirshfeld charges, whose free atoms are spherical, spin-restricted Hartree–Fock ones.", "energies": "Single points on those structures in def2-TZVPD, with no counterpoise correction. ωB97M-V is the main method, and each molecule has the spin that is lowest in it. Open shells are unrestricted, and so is a singlet saddle, pair's complex or molecule with a partly filled d shell, where ωB97X-D3(BJ) finds that lower. Those states were tested for stability only in that functional, from which the others start. The d⁰ molecules of Cr, Ru and Os were tested too, unless a doubt says otherwise, but are taken as open shells only where all four functionals prefer that by 8 kJ/mol or more, since exact exchange favours it. Other singlet molecules are restricted and untested. r²SCAN has no exact exchange, and usually puts barriers too low. Spin–orbit coupling is left out, but for the levels of free O, OH and halogen atoms, which are from separate first-order PBE0 runs in our DFT code.", "thermal_terms": "Ideal gases at 1 bar, of rigid rotors with unscaled harmonic vibrations, each in one conformer. The entropy of modes under about 100 cm⁻¹ is damped by Grimme's formula. All the methods share these terms.", "rates": "Transition-state theory from the free reactants over each saddle, with Eckart's tunnelling. That is in series with their meeting, as hard spheres 5 Å across, and with the products' parting, by detailed balance with such a meeting (or for a single product, with its falling apart at kT/h). They're forward rates, in the limit of high pressure, with any complex in a steady state. An error of 10 kJ/mol changes one eightfold at 300 °C. The shared entropies' error can be tenfold too, and isn't in the spread."}, "known_errors": ["Against measurements on small molecules, ωB97M-V missed three of our five marks. Its reaction enthalpies are off by 7 kJ/mol on average (8%) in 27 cases with no transition metal, which passed, and by 20 (24%) in 14 with one, which missed. Its 16 rates of abstraction are off threefold on average, which passed. Its 12 other rates are off twentyfold, and their changes between like cases by 106%, which missed. The worst are its only two of transition metals: Ti(NMe2)4 with NH3 is ten million times too slow, for no known reason, and Fe(CO)4 with H2, which changes spin, 20,000 times too fast. Its 20 activation energies are off by 7 kJ/mol (42%), which missed. In that order CCSD(T), which lacks that Ti case, is off by 6%, 16%, elevenfold, eightfold and 21%. Four more cases have no calculated rate. Nearly all the rates are of silanes and germanes, and none is of Mo, W, Ru, Rh or Ir, nor of an exchange between centres, a silylation, an addition to an oxo or a transfer of O.", "In 47 random cases with a rate, most of them small, a separate search from other random starts gave one over ten times higher in 1 (2%), by 300,000 times, and over ten times lower in 2.", "DFT refines only the potential's lowest saddle for a stage, unless that fails. "], "molecules": {"Sc(N(CH3)2)3": {"spin": "singlet", "reacting_bonds": ["C–H 1.11 Å, order 0.95"], "charges_e": ["Sc +0.68", "C -0.07"], "dipole_D": 0.02, "symmetry_number": 6}, "H": {"spin": "doublet", "dipole_D": 0.0, "symmetry_number": 1}, "Sc(CH3NCH2)(N(CH3)2)2": {"spin": "doublet", "charges_e": ["Sc +0.60"], "dipole_D": 0.98, "symmetry_number": 1}, "H2": {"spin": "singlet", "reacting_bonds": ["H–H 0.76 Å, order 1.00"], "dipole_D": 0.0, "symmetry_number": 2}}, "reaction_enthalpy_at_298_K_kJ_mol": {"ωB97M-V": -91.7, "PW6B95-D3(BJ)": -99.8, "PBE0-D3(BJ)": -86.8, "r²SCAN-D4": -105.5, "range": "18.7 kJ/mol, 19% of their mean size", "signs": "agree"}, "of_which_zero_point_kJ_mol": -7.7, "reaction_entropy_at_298_K_J_mol_K": 30.1, "ωB97M-V_reaction_free_energy_at_1_bar_kJ_mol": {"100 °C": -102.9, "200 °C": -106.1, "300 °C": -109.4, "400 °C": -112.7}, "paths": [{"whole_spin": "doublet", "tries": 224, "path": "The lowest found. A lower one may exist.", "stages": [{"saddle_between": "the reactants' complex and the products' complex, by descents on the potential, whose saddle is like this one", "imaginary_mode_cm-1": "592i", "enthalpy_over_the_free_reactants_at_298_K_kJ_mol": {"ωB97M-V": -28.2, "PW6B95-D3(BJ)": -42.3, "PBE0-D3(BJ)": -42.8, "r²SCAN-D4": -66.1, "range": "37.9 kJ/mol, 85% of their mean size", "signs": "agree"}, "of_which_zero_point_kJ_mol": 0.3, "entropy_at_298_K_J_mol_K": -90.5, "parting": ["C–H 1.27 Å, order 0.58"], "forming": ["H–H 1.27 Å, order 0.27"], "other_bonds_between_the_two": ["Sc–H 2.00 Å, order 0.53"], "charge_on_the_first_reactants_atoms_e": 0.14, "spin_on_them": 0.86, "structure_Å": "Sc 0.00 0.00 0.00; C -1.01 -2.47 1.69; H -1.80 -3.17 1.33; H -1.07 -2.47 2.80; H -0.04 -2.90 1.41; N -1.15 -1.15 1.13; C -2.42 -0.53 1.46; H -2.50 0.47 0.99; H -2.56 -0.38 2.55; H -3.29 -1.11 1.10; C 0.31 2.57 -0.39; H -0.45 1.84 -1.10; H -0.08 3.60 -0.47; H 1.26 2.44 -0.95; N 0.33 1.98 0.87; C -0.45 2.64 1.90; H 0.01 3.61 2.17; H -0.49 2.01 2.79; H -1.48 2.85 1.56; C 3.05 -0.39 -0.58; H 3.51 -0.31 -1.58; H 3.11 0.61 -0.11; H 3.69 -1.07 0.02; N 1.68 -0.84 -0.64; C 1.54 -2.15 -1.22; H 2.08 -2.93 -0.65; H 0.47 -2.46 -1.24; H 1.91 -2.20 -2.26; H -1.04 0.79 -1.51"}], "lowest_complexes_found": [{"what": "the reactants' complex", "enthalpy_over_the_free_reactants_at_298_K_kJ_mol": {"ωB97M-V": -83.5, "PW6B95-D3(BJ)": -98.5, "PBE0-D3(BJ)": -92.9, "r²SCAN-D4": -115.1, "range": "31.6 kJ/mol, 32% of their mean size", "signs": "agree"}, "entropy_at_298_K_J_mol_K": -95.4, "parting": ["C–H 1.11 Å, order 0.94"], "forming": ["H–H 2.69 Å, order 0.00"], "other_bonds_between_the_two": ["Sc–H 1.88 Å, order 0.97"], "charge_on_the_first_reactants_atoms_e": 0.27, "spin_on_them": 1.0}]}], "rates": {"°C": [100, 200, 300, 400], "log10_rate_constant_cm3_per_molecule_and_s": {"ωB97M-V": [-8.7, -8.7, -8.8, -8.9], "PW6B95-D3(BJ)": [-8.7, -8.6, -8.6, -8.6], "PBE0-D3(BJ)": [-8.7, -8.6, -8.6, -8.6], "r²SCAN-D4": [-8.7, -8.6, -8.6, -8.5], "range": [0.0, 0.1, 0.2, 0.4]}, "ωB97M-V_log10_chance_per_collision": [0.0, -0.1, -0.2, -0.4], "ωB97M-V_limited_at_300_°C_by": "the reactants' meeting, so this is only a ceiling, and the need to line up can make the real rate far lower", "ωB97M-V_tunnelling_factor_at_the_highest_saddle": [1.0, 1.0, 1.0, 1.0]}, "doubts": ["Some of these results are doubtful; see the notes after them."], "notes_on_the_results": {"doubts": ["Its highest saddle lies below the free reactants in electronic energy, where transition-state theory overstates the rate. No barrier was sought on the way into the complex before it."]}, "run_times": ["search over shapes, conformers and spins, with the learned potential OrbMol-v2, 2 runs (27 to 28 atoms): 89 to 118 s each on 16 vCPUs (AMD EPYC).", "ωB97X-D3(BJ) relaxations and vibrations, and single points in four functionals, in PySCF, 2 runs (27 to 28 atoms): 1,574 to 2,967 s each on 16 vCPUs (AMD EPYC).", "ωB97X-D3(BJ) relaxations and vibrations, and single points in four functionals, in PySCF, 2 runs (1 to 2 atoms): 3 to 8 s each on 4 vCPUs (AMD EPYC).", "search over shapes, conformers and spins, with the learned potential OrbMol-v2 (2 atoms): 12 s on 4 vCPUs (Intel Xeon).", "search for a reaction's path, with the learned potential OrbMol-v2, 2 runs (29 atoms): 1,035 to 1,054 s each on 16 vCPUs (AMD EPYC).", "ωB97X-D3(BJ) saddle search and vibrations, and single points in four functionals, in PySCF (29 atoms): 3,000 s on 16 vCPUs (AMD EPYC).", "ωB97X-D3(BJ) relaxation of a complex, its vibrations, and single points in four functionals, in PySCF (29 atoms): 4,612 s on 16 vCPUs (AMD EPYC)."]}